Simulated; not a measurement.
{"property": "nucleation of a metal on a surface: a small cluster, flat against heaped", "metal": "W", "atoms": 5, "substrate": "monolayer WSe₂", "series": ["W clusters on monolayer WSe₂, by the number of atoms", "Clusters of 5 atoms on monolayer WSe₂, by the metal", "Clusters of 5 W atoms, by the substrate"], "slab": "It's one free-standing layer. Its cell has 48 atoms.", "method": "Plane-wave PAW DFT, with a dipole correction, a 2×2 k-mesh and 0.03 eV of Gaussian smearing, from which the energies are extrapolated to none. r²SCAN+rVV10 (cutoff 450 eV) chose the structures. PBEsol (420 eV) and rev-vdW-DF2 (420 eV) relaxed those again wherever they give a value, with no wider search. Each of these has its own lattice constant. In the DFT code each final energy had a search for lower electronic states with collinear spins, which doesn't try every magnetic order. There is no spin–orbit, zero-point or thermal term, and no vibrations were calculated. The free atom is in each method's lowest state, which needn't be the real atom's.", "search": "The learned potentials PET-MAD-S v1.6.0 and PET-OMat-S v1.0.0 (with D3) and a third one relaxed 470 random, grown and altered starts, and any that split or came within 4.3 Å of its periodic image was dropped. r²SCAN+rVV10 at 450 eV on a 1×1 k-mesh shifted off Γ began to relax 18 of their low structures, and went on with 5, of which 3 had the full settings. A potential also chose some of the relaxations' steps, but every structure here ends on DFT's own forces (at most 0.06 eV/Å, or 0.08 in the other relaxed methods).", "definitions": "A cluster is heaped if an atom sits on top of others, or stands over 1.2 Å above one and clearly further from the slab, so an upright one counts. Any other is called flat, and can be tilted, puckered or even three-dimensional. Either may be a saddle. One under which a bond of the slab has parted counts apart, as reacted. Reactions, alloying and defects weren't searched for. But for their difference, the energies are of the lower of flat and heaped, and a positive binding is a gain.", "known_errors": "This method missed our own marks against measurements. In r²SCAN+rVV10, dimers' binding on metals had a median error of 47% (0.09 eV; always guessing the measured median gives 34%), too strong in 6 of 14, with the right sign in 10 of 11 changes over 0.1 eV. Lone atoms' binding, nearly all on metals, had a median error of 26% (0.53 eV; always guessing the measured median gives 15%), too strong in 21 of 26, with the right sign in 48 of 62 changes over 0.1 eV. Whether the flat cluster of six is the lower gave the observed wetting in 50 of 59 pairs, and wrongly said 'wets' in 9 and 'does not wet' in 0, while guessing that metals alone are wetted gets 50. No nitride, silica or passivated face was among these. A search of twice the effort from another seed, on 25 random pairs of this sort, ended over 0.1 eV lower for 8 of 129 structures and as much higher for 1 (by at most 1.2 eV, or 11% of that one's binding against free atoms). It found 6 forms that the first hadn't, and missed 3. With a denser mesh (and a metal one layer thicker) or a wider sheet, the binding per atom of 12 clusters of four against free atoms moved by at most 0.09 eV (2%). Heaped less flat moved by at most 0.11 eV (10% of its mean size), but for one case whose new search missed the lowest heap, by 2.0 eV.", "doubts": ["Some of these results are doubtful; see the notes after them."], "energies_eV": {"heaped less flat, for the whole cluster (positive if flat is lower)": {"r²SCAN+rVV10": -2.46, "PBEsol": -2.57, "rev-vdW-DF2": -2.43}, "binding per atom, against lone adatoms": {"r²SCAN+rVV10": 3.31}, "binding of the last atom, against a lone adatom": {"r²SCAN+rVV10": 4.61}, "energy per atom over the bulk metal": {"r²SCAN+rVV10": 3.86, "PBEsol": 3.71, "rev-vdW-DF2": 3.55}, "binding per atom, against free atoms": {"r²SCAN+rVV10": 4.49, "PBEsol": 5.44, "rev-vdW-DF2": 5.18}, "binding against two clusters, of 3 and 2 atoms": {"r²SCAN+rVV10": 6.43, "PBEsol": 6.73, "rev-vdW-DF2": 6.23}}, "agreement_on_the_sign": {"heaped less flat, for the whole cluster (positive if flat is lower)": "all 3 methods agree", "binding per atom, against lone adatoms": "all 3 methods agree"}, "structures_in_r²SCAN+rVV10": {"surface_cell_ang": [[13.2, 0.0], [6.6, 11.43]], "flat": {"shape": "planar", "raised_atoms": 0, "distances_between_neighbours_ang": [2.28, 2.28, 2.38, 2.38, 2.55, 2.63, 2.63], "each_atom's_nearest_in_the_slab_ang": ["Se 2.48", "Se 2.58", "Se 2.67", "Se 2.58", "Se 2.67"], "heights_over_the_clean_slab's_highest_atom_but_H_ang": [2.39, 2.49, 2.52, 2.49, 2.52], "largest_move_of_a_slab_atom_but_H_ang": 0.09, "bader_charge_e": 0.89, "atoms'_Hirshfeld_moments_muB": [-0.2, -0.9, 1.2, -0.9, 1.2], "moment_of_the_cell_muB": 0.0, "highest_filled_and_lowest_empty_level_on_the_mesh_from_the_vacuum_eV": [-4.42, -4.04], "binding_within_the_cluster_lifted_off_and_frozen_eV": 15.85, "binding_of_that_frozen_cluster_to_the_slab_eV": 4.12, "distance_to_its_periodic_image_ang": 8.5, "atoms_from_its_middle_ang": ["W -0.90 -0.52 -0.09", "W 1.73 -0.48 0.01", "W 0.53 -2.42 0.04", "W 0.46 1.73 0.01", "W -1.83 1.68 0.04"], "nearest_slab_atoms_ang": ["Se -1.00 -0.57 -2.57", "Se 2.35 -0.56 -2.49", "Se 0.69 2.32 -2.49", "Se 0.67 -3.39 -2.44", "Se -2.60 2.28 -2.44"]}, "heaped": {"shape": "three-dimensional", "raised_atoms": 1, "distances_between_neighbours_ang": [2.33, 2.33, 2.38, 2.38, 2.41, 2.56, 2.56, 2.84, 2.89], "each_atom's_nearest_in_the_slab_ang": ["Se 2.80", "Se 2.54, Se 2.54, Se 2.57", "Se 2.80", "Se 4.36", "Se 2.64"], "heights_over_the_clean_slab's_highest_atom_but_H_ang": [2.83, 1.62, 2.83, 4.0, 2.5], "largest_move_of_a_slab_atom_but_H_ang": 0.16, "bader_charge_e": 1.02, "atoms'_Hirshfeld_moments_muB": [0.6, 0.1, 0.6, 0.1, 0.0], "moment_of_the_cell_muB": 2.0, "highest_filled_and_lowest_empty_level_on_the_mesh_from_the_vacuum_eV": [-3.69, -3.42], "binding_within_the_cluster_lifted_off_and_frozen_eV": 18.9, "binding_of_that_frozen_cluster_to_the_slab_eV": 3.54, "distance_to_its_periodic_image_ang": 9.6, "atoms_from_its_middle_ang": ["W 0.75 -1.67 0.07", "W 1.00 0.58 -1.14", "W -1.07 1.49 0.08", "W 0.70 0.40 1.24", "W -1.38 -0.80 -0.26"], "nearest_slab_atoms_ang": ["Se 1.08 -1.43 -2.69", "Se -0.70 1.66 -2.69", "Se 2.75 1.59 -2.73", "Se -2.20 -1.27 -2.72", "W 1.05 0.61 -4.42"]}}, "lone_adatom": {"binding_against_the_free_atom_eV": {"r²SCAN+rVV10": 1.18}, "in_r²SCAN+rVV10": {"each_atom's_nearest_in_the_slab_ang": ["Se 2.58, Se 2.58, Se 2.58"], "heights_over_the_clean_slab's_highest_atom_but_H_ang": [1.69], "largest_move_of_a_slab_atom_but_H_ang": 0.11, "bader_charge_e": 0.42, "atoms'_Hirshfeld_moments_muB": [4.3], "moment_of_the_cell_muB": 6.0, "highest_filled_and_lowest_empty_level_on_the_mesh_from_the_vacuum_eV": [-4.69, -3.78]}}, "free_atom's_unpaired_electrons": {"r²SCAN+rVV10": 6.0, "PBEsol": 6.0, "rev-vdW-DF2": 6.0, "HSE06+D3(BJ)": 6.0}, "bulk_metal_cohesive_energy_eV": {"r²SCAN+rVV10": 8.35, "PBEsol": 9.14, "rev-vdW-DF2": 8.73}, "clean_slab_in_r²SCAN+rVV10": {"band_edges_from_the_vacuum_on_a_3x3_mesh_through_Gamma_eV": [-5.35, -3.64]}, "other_runs": "Those of the lone adatom, the clean slab and the other references are in this pair's record of two atoms, and each smaller cluster's in its own.", "notes_on_the_results": {"doubts": ["With 1 and 2 W a reacted structure lies lower in r²SCAN+rVV10, so the intact ones that the energies use are only metastable.", "The program questioned the state or energy of the heaped cluster of 4 in HSE06+D3(BJ) (dispersion_reference_change)."]}, "run_times": ["relaxations with a learned potential, and not DFT, 5 runs (53 atoms): 1 to 18 s each on one shared H100.", "search for a cluster's structures on the learned potential PET-MAD-S v1.6.0 (53 atoms): 286 s on 8 vCPUs (AMD EPYC).", "search for a cluster's structures on the learned potential PET-OMat-S v1.0.0 (53 atoms): 320 s on 8 vCPUs (AMD EPYC).", "r²SCAN+rVV10 points of a first look at a cluster, in the DFT code, 12 runs (53 atoms): 193 to 688 s each on 8 vCPUs (AMD EPYC).", "r²SCAN+rVV10 points of a first look at a cluster (first steps chosen on PET-OMat-S v1.0.0, corrected to them), in the DFT code, 3 runs (53 atoms): 205 to 276 s each on 8 vCPUs (AMD EPYC).", "r²SCAN+rVV10 points of a first look at a cluster (first steps chosen on PET-MAD-S v1.6.0, corrected to them), in the DFT code, 3 runs (53 atoms): 235 to 380 s each on 8 vCPUs (AMD EPYC).", "r²SCAN+rVV10 points that relax a cluster (first steps chosen on PET-OMat-S v1.0.0, corrected to them), in the DFT code, 2 runs (53 atoms): 95 to 448 s each on 8 vCPUs (AMD EPYC).", "r²SCAN+rVV10 points that relax a cluster, in the DFT code, 3 runs (53 atoms): 168 to 298 s each on 8 vCPUs (AMD EPYC, Intel Xeon).", "r²SCAN+rVV10 points that relax a cluster, with the search for lower states (first steps chosen on PET-OMat-S v1.0.0, corrected to them), in the DFT code (53 atoms): 1,620 s on 16 vCPUs (AMD EPYC).", "r²SCAN+rVV10 points that relax a cluster, with the search for lower states, in the DFT code, 2 runs (53 atoms): 383 to 1,030 s each on 16 vCPUs (AMD EPYC).", "PBEsol points that relax a cluster, with the search for lower states (first steps chosen on PET-OMat-S v1.0.0, corrected to them), in the DFT code (53 atoms): 238 s on 16 vCPUs (AMD EPYC).", "rev-vdW-DF2 points that relax a cluster, with the search for lower states (first steps chosen on PET-OMat-S v1.0.0, corrected to them), in the DFT code (53 atoms): 242 s on 16 vCPUs (AMD EPYC).", "r²SCAN+rVV10 single points of a cluster lifted off its slab, with the search for lower states, in the DFT code, 2 runs (5 atoms): 141 to 203 s each on 8 vCPUs (AMD EPYC).", "PBEsol points that relax a cluster, with the search for lower states, in the DFT code (53 atoms): 277 s on 16 vCPUs (AMD EPYC).", "rev-vdW-DF2 points that relax a cluster, with the search for lower states, in the DFT code (53 atoms): 418 s on 16 vCPUs (AMD EPYC)."]}